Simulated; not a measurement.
{"formula": "FrIBr2", "space_group": "R-3m", "property": "effective masses", "method": {"name": "r²SCAN+rVV10 without spin–orbit coupling or phonons, as the bare bands' conductivity masses, averaged over each edge's carriers at 300 K", "program": "The DFT code and BoltzTraP2 26.3.1", "known_error": "In our tests against HSE06 with spin–orbit coupling, r²SCAN's mean masses were 8% off for the electrons of 12 semiconductors and 13% off for the holes of nine, which were mostly too light."}, "notes": ["A carrier's mass is the harmonic mean over directions.", "The distance to the next band is the least at one k-point, among the states within 0.1 eV of the edge.", "Spin–orbit coupling on its heavy atoms can change the masses markedly.", "Coordinates of k are in the reciprocal axes of the conventional cell.", "The remaining notes are on the crystal's structure and ground state.", "Nearly all the compounds of Fr from which the hull is built are copies of like elements' compounds, so a missing competing phase is likelier than usual.", "The gap of a halide in r²SCAN+rVV10 is typically 25 to 35% too narrow, by our tests.", "With spin–orbit coupling a gap in r²SCAN+rVV10 is usually too narrow, so it needn't be nearer the real one than the gap without."], "values": {"electron_mass_mₑ": 0.79, "electron_masses_by_direction_mₑ": {"in the ab plane": 3.5, "along c": 0.31}, "electron_density_of_states_mass_mₑ": 2.1, "effective_density_of_conduction_states_at_300_K_per_cm3": 7.6e+19, "conduction_bottom_at": "near k = (0, 0, 0.6)", "distance_to_the_next_conduction_band_eV": 3.23, "hole_mass_mₑ": 1.6, "hole_masses_by_direction_mₑ": {"in the ab plane": 2.3, "along c": 0.95}, "hole_density_of_states_mass_mₑ": 4.0, "effective_density_of_valence_states_at_300_K_per_cm3": 2e+20, "valence_top_at": "zone-boundary point k = (0, 0.5, 1)", "distance_to_the_next_valence_band_eV": 0.15}, "structure": {"cell": {"a": 6.524, "c": 12.875}, "sites": [["Fr", "3a", 0, 0, 0], ["I", "3b", 0, 0, 0.5], ["Br", "6c", 0, 0, 0.2893]], "relaxed_in": "r²SCAN+rVV10", "starting_structure": "a guess, made by putting other elements into another crystal's structure, with its cell estimated from like compounds, by learned potentials and a fit to DFT's volumes"}, "ground_state": {"method": "r²SCAN+rVV10", "program": "dft", "energy_above_hull_meV_per_atom": 0, "magnetic_order": "none"}, "run_times": {"this_property": ["r²SCAN+rVV10 single point with band energies, 3 runs (4 atoms, 4×4×4 k-mesh): from 8 s (bands at 1 k-point) to 23 s (bands at 249 k-points) on 4 vCPUs (AMD EPYC), summing to 43 s.", "r²SCAN+rVV10 single point with band energies, 3 runs (4 atoms, 4×4×4 k-mesh): from 9 s (bands at 277 k-points) to 9 s (bands at 320 k-points) on 16 vCPUs (AMD EPYC), summing to 27 s.", "BoltzTraP2, band interpolation and Boltzmann transport (4 atoms, 3 bands, 536 irreducible k-points): 8 s on 4 vCPUs (AMD EPYC).", "Together these used 11 vCPU-minutes."]}}